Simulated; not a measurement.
{"formula": "YZnAl", "space_group": "Pnma", "property": "Bader charges", "method": {"name": "r²SCAN, with Bader's analysis of the density", "program": "our DFT code", "known_error": "In our tests on over 100 crystals, our DFT code's and VASP's mean charges of an element differed by 0.01 e in the median, and by about 0.3 e at most, in perchlorates, where our DFT code's match a calculation with all the electrons."}, "notes": ["A Bader charge is not an oxidation state: in a salt it's usually smaller, and in an alloy it also counts how the atoms share the space.", "Our own script averages the atoms' charges, and gives any maximum of the density on a bond between two like atoms of a non-metal or metalloid to those atoms.", "Electrons between the atoms, as in an electride, count as an atom's unless the density has a maximum there."], "caution": "The crystal's structure or ground state is in some doubt; see the notes after the results.", "values": {"mean_charges_e": {"Y": 1.54, "Zn": -1.46, "Al": -0.08}, "mean_basin_volumes_Å3": {"Y": 16.9, "Zn": 24.6, "Al": 19.8}}, "structure": {"cell": {"a": 7.199, "b": 4.449, "c": 7.647}, "sites": [["Y", "4c", 0.0032, 0.25, 0.2185], ["Zn", "4c", 0.2949, 0.25, 0.9155], ["Al", "4c", 0.2078, 0.25, 0.5865]], "relaxed_in": "r²SCAN", "starting_structure": "a guess, made by putting other elements into another crystal's structure, and relaxing or resizing it with learned potentials"}, "ground_state": {"method": "r²SCAN", "program": "our DFT code", "energy_above_hull_meV_per_atom": 0, "magnetic_order": "ferromagnetic"}, "notes_on_the_results": {"notes": ["The remaining notes are on the crystal's structure and ground state.", "DFT often gives a metal weak moments that the real one lacks, so this one's may not be real."]}, "run_times": {"this_property": ["Our DFT code, r²SCAN single point with Bader charges (12 atoms, 400 k-points, spin-polarised): 47 s on 16 vCPUs (Intel Xeon)."]}}